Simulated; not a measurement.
{"material": "I4₁/amd YPO₄(110) on Fm-3m BaSe(100)", "family": "junctions of semiconductors and insulators", "design": {"substrate": "BaSe", "film": "YPO4", "fit": 1}, "method": "One abrupt interface between two stoichiometric slabs in vacuum, at 0 K, with the film strained to the substrate. Indices are on the axes of each space group's standard setting. Each crystal was relaxed beforehand in r²SCAN+rVV10 in VASP. The learned potential PET-MAD ranked its faces and endings, and with D3 chose the arrangement, and but for magnetic metals and some other magnets set the film's thinning and inner displacements and each slab's far face, which DFT holds as they are. r²SCAN+rVV10 in our DFT code (PAW, 480 eV, dipole correction) relaxed up to 6 Å on each side of the interface, and the same atoms of each slab alone, for up to three pairs of endings. The values are those of the pair with the highest work of separation less the cost of its two cuts, which is the potential's less what the bare slabs gain in DFT. Band edges are those of the unstrained bulk crystals in HSE06, plus any spin–orbit shift from r²SCAN in VASP, lined up by the atoms' potentials in each slab's middle, and followed to the interface along any field there.", "check_against_measurements": {"summary": "The valence offsets were compared with published measurements on 103 pairs, whatever face was measured, and the conduction offsets on 40, many of them derived from measured gaps. They were 0.91 and 0.93 eV off (root mean square). Half of the valence offsets were within 0.38 eV, but 19 missed by over 1 eV, and the worst by 3.9 eV. Sorted afterwards, those with a face that is said to be made neutral by a partly filled plane, or with a warning of a field, did no better than predicting no change, and those with a gap of over 6 eV were about 1.2 eV off. The work and the dipole are unchecked. About a fifth of the library was added after this comparison: most of its magnets, ordered alloys and semimetals, every crystal of over 24 atoms, and those with Pr, Nd or a noble gas.", "properties": {"valence offset": {"bar": "missed, with a mean error in a change of 0.92 eV, against a bar of 0.35 and 1.76 for predicting no change", "least_change_taken_as_resolved": "0.95 eV"}, "conduction offset": {"bar": "missed, with a mean error in a change of 0.70 eV, against a bar of 0.35 and 1.42 for predicting no change", "least_change_taken_as_resolved": "0.95 eV"}}}, "known_limit": "Our DFT code often warns that a k-mesh, which is shifted off Γ, lacks the crystal's symmetry. For 107 bulk crystals with that warning, the HSE06 gaps were within 0.1 eV of VASP's. Its effect on the slabs is untested.", "warnings": ["Nothing tests how far the two crystals would react in time, or whether this interface could be grown. Other faces, endings or oxygen contents can give very different values."], "caution": "Some of these results are doubtful; see the notes after them.", "substrate": {"formula": "BaSe", "space_group": "Fm-3m", "lattice_lengths_A": [6.609, 6.609, 6.609], "face": "(100)", "cells_in_the_ending": 1, "outer_planes_before_relaxing": "BaSe, BaSe at 3.3 Å", "on_the_relaxed_bare_face": "each element's outermost atom lies at a depth of 0.0 Å for Se and 0.0 Å for Ba", "hse06_gap_eV": 2.67, "r2scan_rvv10_gap_without_spin_orbit_coupling_eV": 2.31, "spin_orbit_coupling_included": true, "bare_ionisation_energy_eV": 4.77, "bare_electron_affinity_eV": 2.1}, "film": {"formula": "YPO4", "space_group": "I4_1/amd", "lattice_lengths_A": [6.861, 6.861, 6.022], "face": "(110)", "cells_in_the_ending": 1, "outer_planes_before_relaxing": "O₂, YP at 0.9 Å, O₂ at 1.7 Å, O₂ at 2.4 Å", "on_the_relaxed_bare_face": "each element's outermost atom lies at a depth of 0.0 Å for O, 0.8 Å for P and 0.9 Å for Y", "note": "The lattice lengths are the unstrained crystal's, and the bare levels the strained film's.", "hse06_gap_eV": 7.87, "r2scan_rvv10_gap_without_spin_orbit_coupling_eV": 6.61, "spin_orbit_coupling_included": true, "bare_ionisation_energy_eV": 8.85, "bare_electron_affinity_eV": 0.98}, "fit": "3 cells of YPO₄(110) on 4 of BaSe(100), with [1-10] along [011], in 87.4 Å² and 192 atoms; the film is strained by +3.5% and −3.7% in the plane and +0.7% along its normal", "values": {"valence_offset_eV": -3.23, "conduction_offset_eV": 1.97, "work_of_separation_J_per_m2": 0.56, "shortest_distance_across_A": 2.72, "interface_dipole_eV": 0.85, "alignment": "straddling (type I), with the lower conduction edge in BaSe and the higher valence edge in BaSe"}, "standard_errors": {}, "definitions": {"valence_offset_eV": "The film's valence edge less the substrate's.", "conduction_offset_eV": "The film's conduction edge less the substrate's.", "work_of_separation_J_per_m2": "The energy to part the interface into two relaxed slabs, with the film still strained.", "shortest_distance_across_A": "The shortest distance between an atom of the substrate and one of the film.", "interface_dipole_eV": "How far joining raises the film's levels against the substrate's, from where a common vacuum level puts them."}, "search": ["the learned potential PET-MAD, with D3's dispersion, relaxed 32 placings, and has a work of separation of 0.60 J/m² for this one", "BaSe ends, before relaxing and in one cell of its face, in BaSe, BaSe at 3.3 Å", "YPO₄ ends, before relaxing and in one cell of its face, in O₂, YP at 0.9 Å, O₂ at 1.7 Å, O₂ at 2.4 Å"], "other_endings": [], "bonding": "shortest distance across 2.72 Å (O–Ba, the film's atom first); contacts within 1.17 times their covalent radii and 0.7 Å of both atoms' shortest: O–Ba 6.9 per nm² at 2.72–2.99 Å, Y–Se 3.4 per nm² at 3.05–3.20 Å", "structure": {"cell_A": [[-9.347, 0.0, 0.0], [-4.673, -9.347, 0.0], [0.0, 0.0, 51.2]], "symbols": "Ba Se Ba Se Ba Se Ba Se Ba Se Ba Se Ba Se Ba Se Ba Se Ba Se Ba Se Ba Se Ba Se Ba Se Ba Se Ba Se Ba Se Ba Se Ba Se Ba Se Ba Se Ba Se Ba Se Ba Se O O Y P O O O O Y P O O O O Y P O O O O Y P O O O O Y P O O O O Y P O O O O Y P O O O O Y P O O O O Y P O O O O Y P O O O O Y P O O O O Y P O O O O Y P O O O O Y P O O O O Y P O O O O Y P O O O O Y P O O O O Y P O O O O Y P O O O O Y P O O O O Y P O O O O Y P O O O O Y P O O O O Y P O O", "substrate_atoms": 48, "positions_from_the_learned_potential_A": [[-7.01, -2.33, 6.74], [-9.35, -4.67, 6.72], [-9.34, -4.67, 9.97], [-7.01, -2.33, 9.98], [-7.01, -2.34, 13.29], [-9.35, -4.67, 13.29], [-9.35, -4.67, 16.6], [-7.01, -2.34, 16.6], [-7.04, -2.33, 19.9], [-9.29, -4.74, 19.86], [-9.19, -4.77, 23.15], [-7.07, -2.31, 23.13], [-2.33, -2.33, 6.74], [-4.67, -4.67, 6.72], [-4.67, -4.67, 9.97], [-2.34, -2.33, 9.98], [-2.34, -2.34, 13.29], [-4.67, -4.67, 13.29], [-4.67, -4.67, 16.6], [-2.34, -2.34, 16.6], [-2.31, -2.35, 19.8], [-4.72, -4.67, 19.9], [-4.75, -4.46, 23.31], [-2.2, -2.51, 22.78], [-7.01, -7.01, 6.74], [-9.35, -9.34, 6.72], [-9.34, -9.34, 9.97], [-7.01, -7.0, 9.98], [-7.01, -7.01, 13.29], [-4.67, 0.0, 13.29], [-4.67, 0.0, 16.6], [-7.01, -7.01, 16.6], [-6.97, -7.07, 19.97], [-9.4, -9.31, 19.89], [-4.64, -0.15, 23.13], [-6.97, -7.27, 23.3], [-11.68, -7.01, 6.74], [-4.67, -9.34, 6.72], [-14.02, -9.34, 9.97], [-11.68, -7.0, 9.98], [-11.68, -7.01, 13.29], [0.0, 0.0, 13.29], [0.0, 0.0, 16.6], [-11.68, -7.01, 16.6], [-11.73, -6.94, 20.06], [-13.97, -9.32, 19.91], [-9.41, -0.15, 23.42], [-11.77, -6.53, 23.56], [-4.13, -5.66, 44.48], [-10.28, -4.71, 44.48], [-4.87, -3.63, 43.52], [-9.54, -3.63, 43.69], [-5.79, -5.81, 42.79], [-8.62, -4.57, 42.8], [-6.34, -3.04, 41.96], [-8.07, -7.34, 41.97], [-7.21, -5.19, 41.15], [-7.21, -2.07, 41.13], [-8.05, -3.05, 40.29], [-6.37, -7.33, 40.28], [-8.7, -5.78, 39.52], [-5.72, -4.61, 39.52], [-9.54, -3.63, 38.67], [-4.87, -3.63, 38.67], [-10.38, -5.77, 37.83], [-4.03, -4.61, 37.83], [-6.37, -6.17, 37.08], [-8.04, -4.21, 37.08], [-7.21, -2.08, 36.23], [-7.21, -5.19, 36.23], [-8.05, -6.17, 35.39], [-6.36, -4.22, 35.38], [-4.03, -5.77, 34.63], [-10.39, -4.61, 34.63], [-4.87, -3.63, 33.79], [-9.54, -3.63, 33.79], [-5.71, -5.77, 32.94], [-8.7, -4.61, 32.94], [-6.37, -3.05, 32.19], [-8.04, -7.33, 32.19], [-7.21, -5.19, 31.35], [-7.21, -2.08, 31.35], [-8.05, -3.03, 30.48], [-6.37, -7.34, 30.47], [-8.72, -5.75, 29.77], [-5.69, -4.69, 29.67], [-9.56, -3.56, 28.89], [-4.81, -3.73, 28.85], [-10.36, -5.67, 28.05], [-3.97, -4.74, 28.0], [-6.46, -6.26, 27.17], [-7.97, -4.11, 27.4], [-7.09, -2.18, 26.45], [-7.32, -5.17, 26.45], [-8.42, -5.93, 25.74], [-6.43, -4.29, 25.57], [-8.8, -8.78, 44.48], [-5.61, -7.83, 44.48], [-9.55, -6.75, 43.52], [-4.87, -6.75, 43.69], [-10.46, -8.93, 42.79], [-3.95, -7.69, 42.8], [-11.01, -6.16, 41.96], [-8.07, -1.11, 41.97], [-11.88, -8.31, 41.15], [-11.88, -5.19, 41.13], [-3.37, -6.17, 40.29], [-6.37, -1.1, 40.28], [-13.37, -8.89, 39.52], [-10.39, -7.72, 39.52], [-4.87, -6.75, 38.67], [-9.54, -6.75, 38.67], [-5.71, -8.89, 37.83], [-8.7, -7.73, 37.83], [-11.04, -9.29, 37.08], [-12.72, -7.33, 37.08], [-11.88, -5.19, 36.23], [-11.88, -8.31, 36.23], [-12.72, -9.28, 35.39], [-11.04, -7.33, 35.38], [-8.7, -8.89, 34.63], [-5.71, -7.72, 34.63], [-9.54, -6.75, 33.79], [-4.87, -6.75, 33.79], [-10.38, -8.89, 32.94], [-4.03, -7.73, 32.94], [-11.04, -6.17, 32.19], [-8.04, -1.1, 32.19], [-11.88, -8.31, 31.35], [-11.88, -5.19, 31.35], [-3.39, -6.16, 30.48], [-6.35, -1.11, 30.5], [-13.36, -8.86, 29.59], [-10.45, -7.66, 29.74], [-4.92, -6.8, 28.88], [-9.58, -6.7, 28.92], [-5.69, -8.82, 27.88], [-8.73, -7.71, 28.12], [-6.33, -0.22, 27.43], [-11.96, -7.34, 26.7], [-11.78, -5.11, 26.42], [-11.23, -8.6, 26.22], [-7.46, -0.14, 25.34], [-9.83, -8.42, 25.59], [-8.8, -2.55, 44.48], [-5.61, -1.6, 44.48], [-9.55, -0.52, 43.52], [-4.87, -0.52, 43.69], [-10.46, -2.7, 42.79], [-3.95, -1.45, 42.8], [-6.34, -9.27, 41.96], [-3.4, -4.22, 41.97], [-2.53, -2.08, 41.15], [-7.21, -8.31, 41.13], [-8.05, -9.28, 40.29], [-11.04, -4.21, 40.28], [-4.03, -2.66, 39.52], [-1.04, -1.49, 39.52], [-4.87, -0.52, 38.67], [-9.54, -0.52, 38.67], [-5.71, -2.66, 37.83], [-8.7, -1.5, 37.83], [-1.69, -3.05, 37.08], [-3.37, -1.1, 37.08], [-7.21, -8.31, 36.23], [-2.53, -2.08, 36.23], [-3.38, -3.05, 35.39], [-1.69, -1.1, 35.38], [-8.7, -2.66, 34.63], [-5.71, -1.49, 34.63], [-9.54, -0.52, 33.79], [-4.87, -0.52, 33.79], [-10.38, -2.66, 32.94], [-4.03, -1.5, 32.94], [-6.37, -9.29, 32.19], [-3.37, -4.21, 32.19], [-2.53, -2.08, 31.35], [-7.21, -8.31, 31.35], [-8.06, -9.29, 30.51], [-11.03, -4.21, 30.5], [-3.97, -2.77, 29.71], [-1.06, -1.42, 29.61], [-4.82, -0.58, 28.96], [-9.55, -0.48, 28.73], [-5.62, -2.75, 27.99], [-8.73, -1.48, 27.89], [-1.59, -3.0, 27.04], [-3.4, -1.11, 27.33], [-7.58, -8.2, 26.32], [-2.62, -2.02, 26.33], [-3.53, -3.06, 25.65], [-1.98, -0.92, 25.46]], "relaxed_positions_A": [[-7.01, -2.33, 6.74], [-9.35, -4.67, 6.72], [-9.34, -4.67, 9.97], [-7.01, -2.33, 9.98], [-7.01, -2.34, 13.29], [-9.35, -4.67, 13.29], [-9.35, -4.67, 16.6], [-7.01, -2.34, 16.6], [-7.04, -2.33, 19.88], [-9.29, -4.75, 19.88], [-9.18, -4.78, 23.14], [-7.08, -2.3, 23.19], [-2.33, -2.33, 6.74], [-4.67, -4.67, 6.72], [-4.67, -4.67, 9.97], [-2.34, -2.33, 9.98], [-2.34, -2.34, 13.29], [-4.67, -4.67, 13.29], [-4.67, -4.67, 16.6], [-2.34, -2.34, 16.6], [-2.31, -2.35, 19.8], [-4.73, -4.67, 19.93], [-4.76, -4.47, 23.29], [-2.16, -2.54, 22.8], [-7.01, -7.01, 6.74], [-9.35, -9.34, 6.72], [-9.34, -9.34, 9.97], [-7.01, -7.0, 9.98], [-7.01, -7.01, 13.29], [-4.67, 0.0, 13.29], [-4.67, 0.0, 16.6], [-7.01, -7.01, 16.6], [-6.97, -7.07, 19.94], [-9.39, -9.32, 19.94], [-4.6, -0.2, 23.15], [-6.97, -7.28, 23.33], [-11.68, -7.01, 6.74], [-4.67, -9.34, 6.72], [-14.02, -9.34, 9.97], [-11.68, -7.0, 9.98], [-11.68, -7.01, 13.29], [0.0, 0.0, 13.29], [0.0, 0.0, 16.6], [-11.68, -7.01, 16.6], [-11.72, -6.95, 20.01], [-13.97, -9.32, 19.95], [-9.4, -0.14, 23.41], [-11.78, -6.51, 23.64], [-4.12, -5.66, 44.44], [-10.28, -4.71, 44.44], [-4.87, -3.63, 43.48], [-9.54, -3.63, 43.65], [-5.78, -5.81, 42.76], [-8.62, -4.57, 42.76], [-6.33, -3.04, 41.93], [-8.07, -7.34, 41.93], [-7.2, -5.19, 41.11], [-7.2, -2.07, 41.09], [-8.04, -3.05, 40.25], [-6.36, -7.33, 40.25], [-8.69, -5.77, 39.49], [-5.71, -4.61, 39.49], [-9.54, -3.63, 38.64], [-4.86, -3.63, 38.64], [-10.38, -5.77, 37.79], [-4.02, -4.61, 37.79], [-6.36, -6.17, 37.04], [-8.04, -4.21, 37.05], [-7.2, -2.07, 36.2], [-7.2, -5.19, 36.2], [-8.04, -6.16, 35.35], [-6.36, -4.22, 35.35], [-4.02, -5.77, 34.6], [-10.38, -4.61, 34.6], [-4.86, -3.63, 33.75], [-9.54, -3.63, 33.75], [-5.7, -5.77, 32.91], [-8.7, -4.61, 32.91], [-6.36, -3.05, 32.16], [-8.04, -7.33, 32.16], [-7.2, -5.19, 31.31], [-7.2, -2.07, 31.31], [-8.05, -3.03, 30.46], [-6.36, -7.35, 30.45], [-8.71, -5.74, 29.75], [-5.69, -4.69, 29.65], [-9.57, -3.55, 28.84], [-4.81, -3.73, 28.83], [-10.36, -5.66, 28.04], [-3.97, -4.74, 27.97], [-6.46, -6.25, 27.16], [-7.96, -4.09, 27.39], [-7.08, -2.17, 26.39], [-7.32, -5.16, 26.44], [-8.44, -5.92, 25.75], [-6.44, -4.29, 25.55], [-8.8, -8.78, 44.44], [-5.6, -7.83, 44.44], [-9.54, -6.75, 43.48], [-4.86, -6.75, 43.65], [-10.46, -8.93, 42.76], [-3.94, -7.68, 42.76], [-11.01, -6.16, 41.93], [-8.07, -1.11, 41.93], [-11.87, -8.31, 41.11], [-11.87, -5.19, 41.09], [-3.37, -6.17, 40.25], [-6.36, -1.1, 40.25], [-13.37, -8.89, 39.49], [-10.38, -7.72, 39.49], [-4.86, -6.75, 38.64], [-9.54, -6.75, 38.64], [-5.7, -8.88, 37.79], [-8.7, -7.72, 37.79], [-11.03, -9.28, 37.04], [-12.71, -7.33, 37.05], [-11.87, -5.19, 36.2], [-11.87, -8.31, 36.2], [-12.72, -9.28, 35.35], [-11.03, -7.33, 35.35], [-8.69, -8.89, 34.6], [-5.71, -7.72, 34.6], [-9.54, -6.75, 33.75], [-4.86, -6.75, 33.75], [-10.38, -8.88, 32.91], [-4.02, -7.72, 32.91], [-11.03, -6.17, 32.16], [-8.04, -1.1, 32.16], [-11.87, -8.31, 31.31], [-11.87, -5.19, 31.31], [-3.39, -6.15, 30.46], [-6.34, -1.11, 30.48], [-13.35, -8.86, 29.58], [-10.45, -7.65, 29.73], [-4.9, -6.8, 28.81], [-9.57, -6.69, 28.91], [-5.68, -8.82, 27.86], [-8.73, -7.7, 28.11], [-6.34, -0.22, 27.43], [-11.99, -7.34, 26.76], [-11.77, -5.12, 26.36], [-11.26, -8.59, 26.24], [-7.5, -0.12, 25.35], [-9.86, -8.4, 25.61], [-8.8, -2.55, 44.44], [-5.6, -1.6, 44.44], [-9.54, -0.52, 43.48], [-4.86, -0.52, 43.65], [-10.46, -2.69, 42.76], [-3.94, -1.45, 42.76], [-6.33, -9.27, 41.93], [-3.39, -4.22, 41.93], [-2.53, -2.07, 41.11], [-7.2, -8.3, 41.09], [-8.04, -9.28, 40.25], [-11.04, -4.21, 40.25], [-4.02, -2.66, 39.49], [-1.04, -1.49, 39.49], [-4.86, -0.51, 38.64], [-9.54, -0.52, 38.64], [-5.7, -2.65, 37.79], [-8.7, -1.49, 37.79], [-1.69, -3.05, 37.04], [-3.36, -1.1, 37.05], [-7.2, -8.31, 36.2], [-2.53, -2.07, 36.2], [-3.37, -3.05, 35.35], [-1.68, -1.1, 35.35], [-8.69, -2.65, 34.6], [-5.71, -1.49, 34.6], [-9.54, -0.51, 33.75], [-4.86, -0.52, 33.75], [-10.38, -2.65, 32.91], [-4.02, -1.49, 32.91], [-6.36, -9.28, 32.16], [-3.36, -4.21, 32.16], [-2.53, -2.07, 31.31], [-7.2, -8.31, 31.31], [-8.06, -9.28, 30.5], [-11.02, -4.21, 30.48], [-3.97, -2.78, 29.7], [-1.07, -1.42, 29.6], [-4.82, -0.59, 28.92], [-9.55, -0.48, 28.72], [-5.62, -2.74, 27.98], [-8.73, -1.49, 27.89], [-1.59, -2.98, 26.99], [-3.39, -1.11, 27.33], [-7.6, -8.18, 26.27], [-2.64, -2.01, 26.3], [-3.56, -3.04, 25.63], [-2.02, -0.9, 25.42]], "largest_force_eV_per_A": 0.023}, "notes_on_the_results": {"warnings": ["The joined cell has rearranged, moving an atom of O in YPO₄ by 1.6 Å, and another search could end elsewhere."]}, "run_times": ["structure search with the learned potential PET-MAD and D3 (192 atoms): 858 s on 16 vCPUs (Intel Xeon).", "r²SCAN+rVV10 potentials and edges of a bulk crystal in our DFT code, 2 runs (2 to 12 atoms): 7 to 15 s each on 16 vCPUs (Intel Xeon).", "HSE06 band edges of a bulk crystal in our DFT code, 2 runs (2 to 12 atoms): 6 to 9 s each on 16 vCPUs (AMD EPYC).", "r²SCAN+rVV10 relaxation of a slab in our DFT code, 3 runs (48 to 192 atoms): 34 to 444 s each on 16 vCPUs (AMD EPYC, Intel Xeon).", "r²SCAN+rVV10 single point of a slab in our DFT code, 3 runs (48 to 192 atoms): 19 to 331 s each on 16 vCPUs (AMD EPYC)."]}